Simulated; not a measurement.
{"property": "how strain changes a point defect's energies", "host": "rhombohedral LaAlO3", "formula": "LaAlO3", "defect": "N on a site of O", "symbol": "N_O", "method": "Plane-wave PAW DFT, in a supercell of 160 sites with one k-point away from Γ, Gaussian smearing of 0.01 eV and no symmetry, at 0 K and without vibrations, dispersion or spin–orbit coupling. Each charge starts from its own lowest site, structure and spin, which a search of many sites, rebonded shapes and random moves had found in r²SCAN and HSE06, without strain and with an older build. HSE06 relaxed the atoms to 0.005 eV/Å without strain, and to 0.01 at each strain of the series. DD-r²SCAN and r²SCAN each moved the atoms again, without strain. Each method has its own lattice and elastic constants, and its cutoff's middle is 510 eV in HSE06, 570 eV in DD-r²SCAN and 570 eV in r²SCAN. DD-r²SCAN is a dielectric-dependent global hybrid on r²SCAN, whose 22.6% of exact exchange is the inverse of r²SCAN's optical permittivity. Each relaxed cell was searched for lower electronic states, with an open shell's net spin held. A strained one starts from the unstrained structure and magnetic order, so another form may come lower under strain. Dipoles come from the stress less the perfect supercell's, averaged over the defect's own symmetry. Charged formation energies have Kumagai and Oba's correction, with r²SCAN's static permittivity and its slope in the strain. Their dipoles take the band edge's own slope, in place of the program's estimated offset.", "known_error": "Against measurements, and as a share of their mean size, HSE06 missed the volumes of 12 dopants in Si, Ge, GaAs and diamond by 20% on average, the pressure shifts of 16 levels in Si, Ge, GaAs and InP by 19%, and the traceless dipoles of 6 defects in Si and diamond by 26%, with every clear sign right. Most of those levels' shifts are largely the band's own. No other host was checked, and so no oxide or nitride.", "definitions": "Strain and stress are positive in tension. The conventional cell's a lies along x and its b in the plane of x and y, and tensors are listed as xx, yy, zz, yz, xz and xy. The elastic dipole is minus the formation energy's slope in the strain, with the atoms' chemical potentials fixed. The relaxation volume is that energy's slope in the pressure, where 1 Å³ is 6.24 meV/GPa. It's the crystal's change of volume at a fixed number of sites. An atom's listed neighbours are only its nearest, and may leave out bonds that are over about a tenth longer. A charged defect's values depend on where its electrons go, and have the Fermi level tied to the valence band's top unless they name the conduction band. Where a strain splits either edge, dipoles and slopes take its mean, while the series takes the highest valence state and the lowest conduction one. Under biaxial strain the crystal is a film on the named plane with a free face, and under uniaxial stress a bar along the named direction with free sides, both by linear elasticity. Slopes are for the printed orientation under each equivalent plane or direction. The series takes at each sign the one that lowers the energy most, as if the defect could turn. Each charge is oriented and turned by itself, so the difference of two charges' printed slopes needn't be a level's. The values hold only for the printed form and its copies under the host's symmetry. Any form on an unlike site or along an unlike bond wasn't strained, though it can lie close in energy and have slopes of the other sign.", "notes": ["This host's stress is far from linear in a strain of 1%, so its elastic constants, and the volumes and slopes that rest on them, are rough.", "By the search it can also take the charge +4, at which it wasn't strained.", "All the methods share a supercell and k-point that needn't have the host's symmetry. Where an unpaired electron has nearly equal orbitals to choose from, that can pick one or turn the dipole.", "At a biaxial strain of -1% in HSE06, the charge +3 may have changed its form, as an atom moved 0.19 Å and its energy is 17 meV higher than the stresses account for.", "The series has no value for the charge +3 at a biaxial strain of -2%, since the whole supercell distorted, so the strained host may not be stable around it.", "At a biaxial strain of -2% in HSE06, the charge 0 may have changed its form, as its energy is 228 meV higher than the stresses account for.", "The series has no value for the charge 0 at a biaxial strain of -1%, since the whole supercell distorted, so the strained host may not be stable around it.", "The series has no value for the charge -1 at a biaxial strain of -2% and a biaxial strain of -1%, since the whole supercell distorted, so the strained host may not be stable around it."], "host_crystal": {"space_group": "R-3c", "a_b_c_Å": {"HSE06": [5.359, 5.359, 13.07], "DD-r²SCAN": [5.341, 5.341, 13.046], "r²SCAN": [5.369, 5.369, 13.111]}, "volume_per_atom_Å3": {"HSE06": 10.83, "DD-r²SCAN": 10.74, "r²SCAN": 10.91}, "bulk_modulus_GPa": {"HSE06": 200, "DD-r²SCAN": 211, "r²SCAN": 200}, "elastic_constants_in_HSE06_GPa": {"C11": 333, "C12": 166, "C13": 95, "C14": 47, "C24": -47, "C33": 425, "C44": 115, "C56": 47, "C66": 83}, "band_gap_eV": {"HSE06": 5.46, "DD-r²SCAN": 6.22, "r²SCAN": 4.39}, "gap_under_pressure_meV_per_GPa": {"HSE06": -9.1, "DD-r²SCAN": -8.3, "r²SCAN": -5.9}, "dipole_to_add_per_unit_charge_for_the_conduction_band_in_HSE06_eV": [-3.9, -3.9, 2.6, 0.0, 0.0, 0.0]}, "states": [{"charge": 3, "net_spin_μB": 0, "structure_in_HSE06": {"point_group_within_0.1_Å": "1", "in_words": "One N lies between the sites, with 2 O at 1.43 to 1.47 Å, 1 Al at 1.83 Å, 1 La at 2.41 Å and 1 La at 2.65 Å. A site of O, which in the perfect crystal has 6 neighbours at a mean 2.42 Å, is empty, with 2 Al at 2.07 to 2.22 Å, 1 La at 2.63 Å and 3 La at 2.81 to 2.96 Å from its middle. The host's other largest moves are O by 0.55 Å and Al by 0.48 Å.", "nearest_atoms_Å": ["N 0.04 0.23 -0.64", "O 0.10 1.37 -1.50", "O 0.84 -0.80 -1.31", "Al 1.81 0.55 -0.30", "Al -1.42 -1.24 1.80", "La -1.52 -1.28 -1.66", "La -1.41 2.04 0.66", "La 1.43 0.44 2.94", "La 1.39 -2.80 0.66"]}, "Bader_charges_and_volumes_in_HSE06": "N -0.45 e and 9.6 Å³; the perfect host's Al +2.59 e and 3.1 Å³; the perfect host's La +2.19 e and 16.3 Å³; the perfect host's O -1.59 e and 11.6 Å³", "elastic_dipole_eV": {"HSE06": [21.8, 16.1, 13.6, 3.6, 5.2, 7.3], "DD-r²SCAN": [22.6, 17.0, 13.5, 4.2, 5.8, 7.7], "r²SCAN": [21.9, 16.3, 13.5, 3.9, 5.5, 7.2]}, "relaxation_volume_Å3": {"HSE06": 13.8, "DD-r²SCAN": 13.5, "r²SCAN": 13.8}, "relaxation_volume_with_the_Fermi_level_at_the_conduction_band_Å3": {"HSE06": 9.4, "DD-r²SCAN": 9.5, "r²SCAN": 11.0}, "slopes_of_the_formation_energy": {"meV_per_%_of_biaxial_strain": {"(0 0 1)": {"HSE06": -318, "DD-r²SCAN": -336, "r²SCAN": -322}}, "meV_per_%_of_strain_under_uniaxial_stress": {"[1 0 0]": {"HSE06": -91, "DD-r²SCAN": -97, "r²SCAN": -90}, "[1 1 0]": {"HSE06": -129, "DD-r²SCAN": -141, "r²SCAN": -129}, "[0 1 0]": {"HSE06": 10, "DD-r²SCAN": 1, "r²SCAN": 3}}}}, {"charge": 0, "net_spin_μB": 1, "structure_in_HSE06": {"point_group_within_0.04_Å": "1", "in_words": "One N has 2 Al at 1.94 Å and 3 La at 2.55 to 2.70 Å, and lies on a site of O, which in the perfect crystal has 6 neighbours at a mean 2.42 Å. The largest moments, in μB, are 0.66 on N.", "nearest_atoms_Å": ["N 0.00 0.00 0.00", "Al 1.45 0.66 -1.10", "Al -1.29 -0.92 1.11", "La -1.26 2.22 0.03", "La -1.24 -0.92 -2.18", "La 1.43 0.67 2.19"]}, "Bader_charges_and_volumes_in_HSE06": "N -1.58 e and 12.5 Å³", "elastic_dipole_eV": {"HSE06": [2.1, 4.4, 2.8, 2.0, -1.6, 1.3], "DD-r²SCAN": [2.2, 4.7, 3.1, 2.0, -1.7, 1.4], "r²SCAN": [2.0, 4.2, 2.7, 2.0, -1.6, 1.3]}, "relaxation_volume_Å3": {"HSE06": 2.5, "DD-r²SCAN": 2.5, "r²SCAN": 2.4}, "slopes_of_the_formation_energy": {"meV_per_%_of_biaxial_strain": {"(0 0 1)": {"HSE06": -52, "DD-r²SCAN": -55, "r²SCAN": -50}}, "meV_per_%_of_strain_under_uniaxial_stress": {"[1 0 0]": {"HSE06": 20, "DD-r²SCAN": 18, "r²SCAN": 18}, "[1 1 0]": {"HSE06": -54, "DD-r²SCAN": -56, "r²SCAN": -53}, "[0 1 0]": {"HSE06": 0, "DD-r²SCAN": -1, "r²SCAN": 1}}}}, {"charge": -1, "net_spin_μB": 0, "structure_in_HSE06": {"point_group_within_0.1_Å": "2", "in_words": "One N has 2 Al at 1.90 Å, 3 La at 2.45 to 2.60 Å and 1 La at 2.76 Å, and lies on a site of O, which in the perfect crystal has 6 neighbours at a mean 2.42 Å.", "nearest_atoms_Å": ["N 0.00 0.00 0.00", "Al 1.41 0.64 -1.09", "Al -1.26 -0.90 1.09", "La -1.23 2.12 0.00", "La -1.22 -0.89 -2.11", "La 1.38 0.61 2.12", "La 1.38 -2.39 0.00"]}, "Bader_charges_and_volumes_in_HSE06": "N -2.09 e and 12.9 Å³", "elastic_dipole_eV": {"HSE06": [4.2, 2.3, 4.4, -1.1, -2.0, 1.7], "DD-r²SCAN": [4.4, 2.7, 4.7, -1.1, -2.0, 1.5], "r²SCAN": [3.9, 2.7, 4.3, -1.0, -1.7, 1.1]}, "relaxation_volume_Å3": {"HSE06": 2.9, "DD-r²SCAN": 3.0, "r²SCAN": 2.9}, "relaxation_volume_with_the_Fermi_level_at_the_conduction_band_Å3": {"HSE06": 4.4, "DD-r²SCAN": 4.3, "r²SCAN": 3.8}, "slopes_of_the_formation_energy": {"meV_per_%_of_biaxial_strain": {"(0 0 1)": {"HSE06": -46, "DD-r²SCAN": -51, "r²SCAN": -47}}, "meV_per_%_of_strain_under_uniaxial_stress": {"[1 0 0], [1 1 0]": {"HSE06": -32, "DD-r²SCAN": -32, "r²SCAN": -26}, "[0 1 0]": {"HSE06": 34, "DD-r²SCAN": 29, "r²SCAN": 21}}}}], "levels": [{"transition": "(+3/0)", "above_the_valence_band_eV": {"HSE06": 1.31, "DD-r²SCAN": 1.59, "r²SCAN": 0.42}, "growth_of_its_distance_from_the_valence_band_meV_per_GPa": {"HSE06": -24, "DD-r²SCAN": -23, "r²SCAN": -24}, "growth_of_its_distance_from_the_conduction_band_meV_per_GPa": {"HSE06": 15, "DD-r²SCAN": 15, "r²SCAN": 18}}, {"transition": "(0/-1)", "above_the_valence_band_eV": {"HSE06": 1.95, "DD-r²SCAN": 2.53, "r²SCAN": 1.26}, "growth_of_its_distance_from_the_valence_band_meV_per_GPa": {"HSE06": 3, "DD-r²SCAN": 3, "r²SCAN": 3}, "growth_of_its_distance_from_the_conduction_band_meV_per_GPa": {"HSE06": -12, "DD-r²SCAN": -11, "r²SCAN": -9}}], "agreement_of_the_methods": "Each of the defect's volumes and slopes has 3 methods. Of the 18 that aren't close to zero, they agree on every sign, and their range is a median 9% of the largest size. They agree on the order of the charges' volumes.", "series_in_HSE06": {"hydrostatic_pressure": {"volume_change_%": [-1.5, 0.0, 1.5], "pressure_GPa": [3.1, 0.0, -2.89], "band_gap_eV": [5.426, 5.456, 5.486], "charge_+3": {"change_in_formation_energy_meV": [256, 0, -258], "the_same_at_the_conduction_band_meV": [165, 0, -169], "mean_distance_from_N_to_its_2_nearest_O_Å": [1.451, 1.451, 1.451]}, "charge_0": {"change_in_formation_energy_meV": [46, 0, -46], "mean_distance_from_N_to_its_2_nearest_Al_Å": [1.925, 1.937, 1.947]}, "charge_-1": {"change_in_formation_energy_meV": [55, 0, -54], "mean_distance_from_N_to_its_2_nearest_Al_Å": [1.886, 1.895, 1.904]}, "(+3/0)_above_the_valence_band_eV": [1.239, 1.309, 1.38], "(0/-1)_above_the_valence_band_eV": [1.959, 1.951, 1.943]}, "biaxial_strain_on_(0 0 1)": {"strain_%": [-2.0, -1.0, 0.0, 1.0, 2.0], "stress_GPa": [-9.81, -4.72, 0.0, 4.4, 8.5], "volume_change_per_unit_strain": 1.55, "band_gap_eV": [5.244, 5.36, 5.456, 5.516, 5.526], "rise_of_the_valence_top_beyond_its_mean_slope_meV": [13, 3, 0, 23, 87], "charge_+3": {"change_in_formation_energy_meV": [null, 296, 0, -255, -402], "the_same_at_the_conduction_band_meV": [null, 8, 0, -76, -192], "mean_distance_from_N_to_its_2_nearest_O_Å": [null, 1.447, 1.451, 1.453, 1.454]}, "charge_0": {"change_in_formation_energy_meV": [77, null, 0, -57, -119], "mean_distance_from_N_to_its_2_nearest_Al_Å": [1.914, null, 1.937, 1.949, 1.962]}, "charge_-1": {"change_in_formation_energy_meV": [null, null, 0, -69, -178], "mean_distance_from_N_to_its_2_nearest_Al_Å": [null, null, 1.895, 1.904, 1.914]}, "(+3/0)_above_the_valence_band_eV": [null, null, 1.309, 1.375, 1.403], "(0/-1)_above_the_valence_band_eV": [null, null, 1.951, 1.938, 1.891]}, "uniaxial_stress_along_[1 0 0]_unless_another_is_named": {"strain_%": [-1.0, 0.0, 1.0], "stress_GPa": [-2.82, 0.0, 3.0], "volume_change_per_unit_strain": 0.34, "band_gap_eV": [4.99, 5.456, 5.163], "rise_of_the_valence_top_beyond_its_mean_slope_meV": [78, 0, 32], "charge_+3": {"direction": ["[0 1 0]", null, "[1 1 0]"], "change_in_formation_energy_meV": [260, 0, -2], "the_same_at_the_conduction_band_meV": [-1138, 0, -881], "mean_distance_from_N_to_its_2_nearest_O_Å": [1.449, 1.451, 1.45]}, "charge_0": {"direction": ["[1 0 0]", null, "[1 1 0]"], "change_in_formation_energy_meV": [-23, 0, -45], "mean_distance_from_N_to_its_2_nearest_Al_Å": [1.93, 1.937, 1.944]}, "charge_-1": {"direction": ["[0 1 0]", null, "[1 0 0]"], "change_in_formation_energy_meV": [-108, 0, -61], "mean_distance_from_N_to_its_2_nearest_Al_Å": [1.9, 1.895, 1.901]}, "(+3/0)_above_the_valence_band_eV": [1.215, 1.309, 1.294], "(0/-1)_above_the_valence_band_eV": [1.865, 1.951, 1.935]}}, "run_times": ["HSE06 relaxation and search for lower states of the perfect supercell, in the DFT code (160 atoms): 37 s on one H200.", "HSE06 relaxation and search for lower states, in the DFT code, 3 runs (160 atoms): 33 to 51 s each on one H100.", "HSE06 relaxations and searches for lower states under strain of the perfect supercell, in the DFT code, 5 runs (160 atoms): 50 to 96 s each on one H200.", "HSE06 relaxations and searches for lower states under strain, in the DFT code, 3 runs (160 atoms): 201 to 334 s each on one H100.", "DD-r²SCAN relaxation and search for lower states of the perfect supercell, in the DFT code (160 atoms): 49 s on one H200.", "DD-r²SCAN relaxation and search for lower states, in the DFT code, 3 runs (160 atoms): 40 to 54 s each on one H100.", "r²SCAN relaxation and search for lower states of the perfect supercell, in the DFT code (160 atoms): 339 s on 8 vCPUs (AMD EPYC).", "r²SCAN relaxation and search for lower states, in the DFT code, 3 runs (160 atoms): 197 to 656 s each on 8 vCPUs (Intel Xeon)."]}